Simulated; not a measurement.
{"formula": "CaZr2N3", "space_group": "Immm", "property": "Bader charges", "method": {"name": "r²SCAN, with Bader's analysis of the density", "program": "our DFT code", "known_error": "In our tests on over 100 crystals, our DFT code's and VASP's mean charges of an element differed by 0.01 e in the median, and by about 0.3 e at most, in perchlorates, where our DFT code's match a calculation with all the electrons."}, "notes": ["Sites are numbered by element in the order of the structure's list, and are given only where an element's atoms differ by 0.05 e or more.", "A Bader charge is not an oxidation state: in a salt it's usually smaller, and in an alloy it also counts how the atoms share the space.", "Our own script averages the atoms' charges, and gives any maximum of the density on a bond between two like atoms of a non-metal or metalloid to those atoms.", "Electrons between the atoms, as in an electride, count as an atom's unless the density has a maximum there."], "structure": {"cell": {"a": 3.504, "b": 4.488, "c": 11.034}, "sites": [["Ca", "2a", 0, 0, 0], ["Zr", "4i", 0, 0, 0.3133], ["N", "2c", 0.5, 0.5, 0], ["N", "4j", 0.5, 0, 0.1974]], "relaxed_in": "r²SCAN", "starting_structure": "a guess, made by putting other elements into a known structure and scaling its cell"}, "values": {"mean_charges_e": {"Ca": 1.46, "Zr": 2.08, "N": -1.88}, "charges_of_unlike_sites_e": {"N1": -1.82, "N2": -1.9}, "mean_basin_volumes_Å3": {"Ca": 13.6, "Zr": 12.3, "N": 16.2}}, "ground_state": {"method": "r²SCAN", "program": "our DFT code", "energy_above_hull_meV_per_atom": 220, "magnetic_order": "none"}, "notes_on_the_results": {"notes": ["The remaining notes are on the crystal's structure and ground state.", "The crystal lies 220 meV per atom above another structure of this formula, one from our own calculations in space group P-3m1."]}, "run_times": {"this_property": ["Our DFT code, r²SCAN single point with Bader charges (6 atoms, 1,125 k-points): 13 s on 4 vCPUs (AMD EPYC)."]}}